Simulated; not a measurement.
{"series": "Adsorption of the compounds MCl3 on hydroxylated α-Al₂O₃(0001), with 15.3 bridging OH per nm²", "what_changes": "the central atom M", "about": "These values are gathered from the members' own records, and the series may have further members that aren't given here. A pair of members is compared in the methods that have both. The methods disagree on it if two put it in opposite orders, each by more than any stated margin, and it's otherwise too close to tell if one is within that margin. Signs are counted likewise. A percentage is null where the mean size is within the margin. Agreement between methods doesn't show that they're right.", "quantities": [{"quantity": "adsorption energy, in eV", "methods_and_checks": ["Plane-wave PAW DFT, with one adsorbate in a periodic slab's cell. A learned potential proposed the poses, r²SCAN+rVV10 relaxed the best, and the other functionals took its lowest structure, which they relaxed again on metals and left as it was elsewhere, so another form may be lower in them. Each value is for the lowest structure found in which the adsorbate stays whole, counted from the clean slab and the free adsorbate, and is negative for binding. A member that reacted in every start, or in effect in its lowest structure, is missing. Reactions weren't searched for and no barrier was calculated, so a member with no remark on a lower product may be only metastable too. Members can also differ in their cell, as each one's coverage shows, and unlike surfaces in their slab's thickness and in how fully they're ended."], "members": [{"member": "BCl3", "note": "0.7 per nm²; B bonded to the surface's O at 1.47 Å, hydrogen-bonded, with 1 Al–O bond of the slab opened; its class is unchecked against measurements", "r²SCAN+rVV10": -1.49, "rev-vdW-DF2": -1.41, "RPBE-D3": -1.31, "HSE06-D3": -1.65, "ωB97M-V": -1.53}, {"member": "AlCl3", "note": "0.7 per nm²; Al bonded to the surface's O at 2.01 Å, hydrogen-bonded; counted from the monomer, though its vapour can be largely dimers; its class is unchecked against measurements", "r²SCAN+rVV10": -2.99, "rev-vdW-DF2": -2.7, "RPBE-D3": -2.48, "HSE06-D3": -3.2, "ωB97M-V": -2.98}, {"member": "PCl3", "note": "0.7 per nm²; hydrogen-bonded; the search also met a lower product of a reaction, at -1.07 eV in r²SCAN+rVV10; its class is unchecked against measurements", "r²SCAN+rVV10": -0.57, "rev-vdW-DF2": -0.55, "RPBE-D3": -0.58, "HSE06-D3": -0.69, "ωB97M-V": -0.59}, {"member": "GaCl3", "note": "0.7 per nm²; Ga bonded to the surface's O at 2.14 Å, hydrogen-bonded; counted from the monomer, though its vapour can be largely dimers; its class is unchecked against measurements", "r²SCAN+rVV10": -2.24, "rev-vdW-DF2": -1.92, "RPBE-D3": -1.74, "HSE06-D3": -2.35, "ωB97M-V": -2.2}, {"member": "AsCl3", "note": "0.7 per nm²; hydrogen-bonded; its class is unchecked against measurements", "r²SCAN+rVV10": -0.8, "rev-vdW-DF2": -0.79, "RPBE-D3": -0.83, "HSE06-D3": -0.95, "ωB97M-V": -0.8}, {"member": "InCl3", "note": "0.7 per nm²; In bonded to the surface's O at 2.30 Å, hydrogen-bonded; counted from the monomer, though its vapour can be largely dimers; its class is unchecked against measurements", "r²SCAN+rVV10": -2.87, "rev-vdW-DF2": -2.47, "RPBE-D3": -2.27, "HSE06-D3": -2.95, "ωB97M-V": -2.81}, {"member": "SbCl3", "note": "0.7 per nm²; Sb bonded to the surface's O at 2.31 Å, hydrogen-bonded, with 1 Sb–Cl bond much stretched; its class is unchecked against measurements; its own record has a doubt", "r²SCAN+rVV10": -1.2, "rev-vdW-DF2": -1.21, "RPBE-D3": -1.1, "HSE06-D3": -1.42, "ωB97M-V": -1.1}, {"member": "BiCl3", "note": "0.7 per nm²; Bi bonded to the surface's O at 2.45 Å, hydrogen-bonded; its class is unchecked against measurements", "r²SCAN+rVV10": -1.98, "rev-vdW-DF2": -1.92, "RPBE-D3": -1.85, "HSE06-D3": -2.23, "ωB97M-V": -1.87}], "agreement": {"margin": 0.05, "all methods": {"on_each_member's_sign": {"agree": 8, "disagree": 0}, "on_each_pair's_order": {"agree": 27, "disagree": 1}}, "rev-vdW-DF2 against r²SCAN+rVV10": {"on_each_member's_sign": {"agree": 8, "disagree": 0}, "on_each_pair's_order": {"agree": 27, "disagree": 0, "too_close_to_tell": 1}, "mean_difference": 0.146, "mean_absolute_difference_as_percent_of_the_mean_size": 8.4, "mean_absolute_difference_in_changes_between_members_as_percent_of_their_mean_size": 17.0}, "RPBE-D3 against r²SCAN+rVV10": {"on_each_member's_sign": {"agree": 8, "disagree": 0}, "on_each_pair's_order": {"agree": 27, "disagree": 1}, "mean_difference": 0.248, "mean_absolute_difference_as_percent_of_the_mean_size": 14.6, "mean_absolute_difference_in_changes_between_members_as_percent_of_their_mean_size": 26.7}, "HSE06-D3 against r²SCAN+rVV10": {"on_each_member's_sign": {"agree": 8, "disagree": 0}, "on_each_pair's_order": {"agree": 28, "disagree": 0}, "mean_difference": -0.162, "mean_absolute_difference_as_percent_of_the_mean_size": 9.2, "mean_absolute_difference_in_changes_between_members_as_percent_of_their_mean_size": 6.5}, "ωB97M-V against r²SCAN+rVV10": {"on_each_member's_sign": {"agree": 8, "disagree": 0}, "on_each_pair's_order": {"agree": 28, "disagree": 0}, "mean_difference": 0.0325, "mean_absolute_difference_as_percent_of_the_mean_size": 2.7, "mean_absolute_difference_in_changes_between_members_as_percent_of_their_mean_size": 6.0}}}]}